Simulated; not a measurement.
{"property": "cleavage", "host": "Bi2Se3", "host_structure": "tetradymite", "plane": "(0 0 0 1)", "series": ["The cleavage of tetradymite Bi2Se3", "The cleavage of tetradymite crystals on (0 0 0 1)"], "definition": "The work of separation is the energy to part the crystal at a cut, per unit area, and so is the sum of the two new faces' energies. The rigid one moves the two sides apart with no atom relaxed, and the traction is its slope with the opening. The cut is the one with the lowest relaxed work that was found in the plane's own cell, and the lowest work also counts any wider cell that was searched. Griffith's toughness is the stress intensity at which a sharp mode-I crack on this plane releases the lowest work, by anisotropic elasticity in plane strain. It is given as a range over the directions of the crack's front. It leaves out lattice trapping and plastic flow, so a ductile metal's real toughness is far higher. The z axis is the plane's normal, so a slab's upper face is (0 0 0 1).", "method": "r²SCAN+rVV10 in VASP 6.6.1 (a patched build), on 10 atoms that are 19.6 Å thick, in a cell of 4.15 × 4.15 Å at 60°, with about 12.5 Å of vacuum once they're apart. The learned potential PET-MAD ranked 3 cuts of the plane's own cell, and searched the lowest for other forms, in 36 relaxations from shakes and bursts of heat. It searched 1 doubled cell and the 2×2 one likewise, for reconstructions and stepped cuts, in 769 more. r²SCAN+rVV10 then relaxed the starts that are listed, and every value and structure here is DFT's. No atom was added or removed, and a reconstruction of a longer period would be missed. Proposed forms in which a layer peels off were left out, since in a metastable crystal they begin another phase. So were clean faces on which the search's heat or hard shakes had put an atom on another element's site, or sunk one metal below another, which takes diffusion. The slab's middle, with 2 of its atoms, was held as in the crystal. The rest was relaxed on 36 k-points, and the energy is on 81 k-points, with Gaussian smearing of 0.1 eV and, where its faces differ, a dipole correction. A relaxation had that only if the slab has a gap and its two vacuum levels differ by over 1 eV. The closed cell has the same points in the plane, and its cut was opened by lengthening its third vector, with fewer points along that as it opens. All values are from plane waves to 600 eV and the PAW datasets Bi_d_GW and Se_GW (but Se_sv_GW in rev-vdW-DF2 and Se_sv_GW in optB88-vdW). Stresses were corrected for the basis's Pulay stress. The clean cells were run without spin. rev-vdW-DF2 and optB88-vdW repeated the key energies, and the traction at r²SCAN+rVV10's peak, as single points on its structures, strained to their own lattices. The other functionals had the starting moments of r²SCAN+rVV10's magnetic states, and tried no others. Bader's charges are from critic2. Neighbours are listed out to 3.48 Å, or to 1.22 times the nearest one's distance if that is more, and gaps are those on the k-mesh. There is no spin–orbit coupling, zero-point motion or temperature.", "known_errors": "On the cases calculated so far, the main method missed its check against published measurements, most of them taken from abstracts or at second hand: Griffith's toughness was off by 31% (0.18 MPa√m) at the median of 37 measured planes of brittle crystals, and too low in 25, and the order was right in 92% of the pairs whose measurements differ by over 30%. The plane of lowest toughness was one that is seen to cleave most readily in 36 of 47 crystals. In a sample of planes, a finer k-mesh or a thicker slab moved the work by under 1%, but by 3% where a face reconstructs deeply. Single points in a second code, our DFT code, on the same structures gave most works within 2%, and all within about 4%. With dispersion a slab still attracts its images: twice the vacuum raised such functionals' works by up to 0.013 J/m², which is 3% of a layered crystal's. A harder search of the wider cells was then added wherever a wider form competes, except in metallic elements, but such a plane may have a still lower one. The traction is that of the cut of the lowest rigid work, and on the learned potential another cut's peak is over 10% lower in 4% of planes. ", "rigid_work_of_separation_J_per_m2": {"r2SCAN+rVV10": 0.291, "rev-vdW-DF2": 0.267, "optB88-vdW": 0.319}, "relaxed_work_of_separation_J_per_m2": {"r2SCAN+rVV10": 0.291, "rev-vdW-DF2": 0.267, "optB88-vdW": 0.319}, "agreement_on_the_lowest_work": "The methods span 0.052 J/m², or 18% of their mean size.", "peak_traction_GPa": {"r2SCAN+rVV10": 1.27, "rev-vdW-DF2": 1.28, "optB88-vdW": 1.33}, "agreement_on_the_traction": "The methods span 0.06 GPa, or 5% of their mean size.", "opening_at_the_peak_r2SCAN+rVV10_ang": 0.8, "Griffith_toughness_r2SCAN+rVV10_MPa_sqrt_m": [0.104, 0.106], "stiffness_along_the_normal_r2SCAN+rVV10_GPa": 36, "cut": {"bonds_broken_in_the_cell": "none", "outermost_atoms": "1 Se on both faces", "gap_between_its_atomic_planes_ang": 2.8}, "perfect_crystal_r2SCAN+rVV10": {"space_group": "R-3m (166)", "conventional_cell_to_which_the_indices_refer": {"a_ang": 4.148, "c_ang": 29.339, "gamma": 120.0}, "gap_eV": 0.6, "atoms": [{"element": "Se", "neighbours_ang": "3 Bi at 2.855", "bader_charge_e": -0.65}, {"element": "Bi", "neighbours_ang": "3 Se at 2.855, 3 Se at 3.079", "bader_charge_e": 1.1}, {"element": "Se", "neighbours_ang": "6 Bi at 3.079", "bader_charge_e": -0.89}]}, "rigid_opening_r2SCAN+rVV10": {"columns": ["opening_ang", "energy_J_per_m2", "traction_GPa", "gap_eV"], "rows": ["0 | 0.0 | 0.04 | 0.6", "0.15 | 0.005 | 0.57 | 0.65", "0.3 | 0.016 | 0.92 | 0.69", "0.45 | 0.032 | 1.13 | 0.72", "0.6 | 0.049 | 1.23 | 0.74", "0.8 | 0.075 | 1.27 | 0.75", "1.05 | 0.106 | 1.19 | 0.77", "1.4 | 0.144 | 1.0 | 0.78", "1.9 | 0.187 | 0.72 | 0.79", "2.6 | 0.226 | 0.42 | 0.8", "3.6 | 0.254 | 0.2 | 0.8", "apart | 0.291 | – | 0.8"]}, "starts_on_the_coarser_mesh_r2SCAN+rVV10": [{"start": "the rigid cut", "work_J_per_m2": 0.29, "ended": "as the one given"}, {"start": "a shake of the best", "work_J_per_m2": 0.29}], "relaxed_slab_r2SCAN+rVV10": {"slab_gap_eV": 0.8, "ionisation_energy_of_the_highest_filled_level_which_may_be_a_surface_state_eV": 5.9, "outermost_atoms_of_either_face": [{"element": "Se", "depth_ang": 0.0, "moved_outwards_ang": 0.0, "moved_sideways_ang": 0.0, "neighbours_ang": "3 Bi at 2.851", "bader_charge_e": -0.66}, {"element": "Bi", "depth_ang": 1.55, "moved_outwards_ang": 0.01, "moved_sideways_ang": 0.0, "neighbours_ang": "3 Se at 2.851, 3 Se at 3.082", "bader_charge_e": 1.11}], "structure": {"cell_ang": [[4.148, 0.0, 0.0], [2.074, 3.592, 0.0], [0.0, 0.0, 29.3]], "atoms_ang": ["Se 0.000 0.000 6.250", "Bi -2.074 -1.197 7.797", "Se 2.074 1.197 9.737", "Bi 0.000 0.000 11.668", "Se -2.074 -1.197 13.229", "Se 2.074 1.197 16.030", "Bi 0.000 0.000 17.591", "Se 4.148 2.395 19.522", "Bi 2.074 1.197 21.462", "Se 0.000 0.000 23.009"]}}, "run_times": ["r²SCAN+rVV10 relaxation of the crystal, in VASP (5 atoms): 3,117 s on 16 vCPUs (AMD EPYC).", "a search of cuts and their faces on the learned potential PET-MAD (10 atoms): 78 s on 16 vCPUs (AMD EPYC).", "r²SCAN+rVV10 relaxation of a slab, in VASP (10 atoms): 102 s on 16 vCPUs (AMD EPYC).", "r²SCAN+rVV10 relaxation of a slab, from a shake, in VASP (10 atoms): 590 s on 16 vCPUs (AMD EPYC).", "r²SCAN+rVV10 single point of the closed cell, in VASP (10 atoms): 247 s on 16 vCPUs (Intel Xeon).", "r²SCAN+rVV10 single point of a slab, in VASP, 2 runs (10 atoms): 169 to 238 s each on 16 vCPUs (AMD EPYC, Intel Xeon).", "r²SCAN+rVV10 single point of a partly opened cut, in VASP, 10 runs (10 atoms): 162 to 346 s each on 16 vCPUs (AMD EPYC, Intel Xeon).", "rev-vdW-DF2 relaxation of the crystal, in VASP (5 atoms): 3,024 s on 16 vCPUs (AMD EPYC).", "rev-vdW-DF2 single point of the closed cell, in VASP (10 atoms): 180 s on 16 vCPUs (AMD EPYC).", "rev-vdW-DF2 single point of a slab, in VASP, 2 runs (10 atoms): 258 to 278 s each on 16 vCPUs (AMD EPYC).", "rev-vdW-DF2 single point of a partly opened cut, in VASP (10 atoms): 391 s on 16 vCPUs (AMD EPYC).", "optB88-vdW relaxation of the crystal, in VASP (5 atoms): 3,876 s on 16 vCPUs (AMD EPYC).", "optB88-vdW single point of the closed cell, in VASP (10 atoms): 273 s on 16 vCPUs (AMD EPYC).", "optB88-vdW single point of a slab, in VASP, 2 runs (10 atoms): 266 to 548 s each on 16 vCPUs (AMD EPYC).", "optB88-vdW single point of a partly opened cut, in VASP (10 atoms): 303 s on 16 vCPUs (AMD EPYC).", "a search of faces in a wider cell on the learned potential PET-MAD, 2 runs (20 to 40 atoms): 497 to 1,575 s each on 16 vCPUs (AMD EPYC).", "r²SCAN+rVV10 phonons and stiffness of the unstrained crystal, in VASP (20 atoms): 7,257 s on 32 vCPUs (AMD EPYC)."]}